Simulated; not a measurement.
{"material": "Cmcm Ta₃N₅(001) on Cmc2₁ Si₂N₂O(110)", "family": "junctions of semiconductors and insulators", "design": {"substrate": "Si2N2O", "film": "Ta3N5", "fit": 1}, "method": "One abrupt interface between two stoichiometric slabs in vacuum, at 0 K, with the film strained to the substrate. Indices are on the axes of each space group's standard setting. Each crystal was relaxed beforehand in r²SCAN+rVV10 in VASP. The learned potential PET-MAD ranked its faces and endings, and with D3 chose the arrangement, and but for magnetic metals and some other magnets set the film's thinning and inner displacements and each slab's far face, which DFT holds as they are. r²SCAN+rVV10 in our DFT code (PAW, 480 eV, dipole correction) relaxed up to 6 Å on each side of the interface, and the same atoms of each slab alone, for up to three pairs of endings. The values are those of the pair with the highest work of separation less the cost of its two cuts, which is the potential's less what the bare slabs gain in DFT. Band edges are those of the unstrained bulk crystals in HSE06, plus any spin–orbit shift from r²SCAN in VASP, lined up by the atoms' potentials in each slab's middle, and followed to the interface along any field there.", "check_against_measurements": {"summary": "The valence offsets were compared with published measurements on 103 pairs, whatever face was measured, and the conduction offsets on 40, many of them derived from measured gaps. They were 0.91 and 0.93 eV off (root mean square). Half of the valence offsets were within 0.38 eV, but 19 missed by over 1 eV, and the worst by 3.9 eV. Sorted afterwards, those with a face that is said to be made neutral by a partly filled plane, or with a warning of a field, did no better than predicting no change, and those with a gap of over 6 eV were about 1.2 eV off. The work and the dipole are unchecked. About a fifth of the library was added after this comparison: most of its magnets, ordered alloys and semimetals, every crystal of over 24 atoms, and those with Pr, Nd or a noble gas.", "properties": {"valence offset": {"bar": "missed, with a mean error in a change of 0.92 eV, against a bar of 0.35 and 1.76 for predicting no change", "least_change_taken_as_resolved": "0.95 eV"}, "conduction offset": {"bar": "missed, with a mean error in a change of 0.70 eV, against a bar of 0.35 and 1.42 for predicting no change", "least_change_taken_as_resolved": "0.95 eV"}}}, "known_limit": "Our DFT code often warns that a k-mesh, which is shifted off Γ, lacks the crystal's symmetry. For 107 bulk crystals with that warning, the HSE06 gaps were within 0.1 eV of VASP's. Its effect on the slabs is untested.", "warnings": ["Nothing tests how far the two crystals would react in time, or whether this interface could be grown. Other faces, endings or oxygen contents can give very different values."], "caution": "Some of these results are doubtful; see the notes after them.", "substrate": {"formula": "Si2N2O", "space_group": "Cmc2_1", "lattice_lengths_A": [8.874, 5.489, 4.849], "face": "(110)", "cells_in_the_ending": 1, "outer_planes_before_relaxing": "SiN, O at 0.6 Å, N at 1.2 Å, Si₂ at 1.6 Å", "on_the_relaxed_bare_face": "each element's outermost atom lies at a depth of 0.0 Å for N, 0.4 Å for Si and 0.5 Å for O", "hse06_gap_eV": 6.65, "r2scan_rvv10_gap_without_spin_orbit_coupling_eV": 5.54, "spin_orbit_coupling_included": false, "bare_ionisation_energy_eV": 7.83, "bare_electron_affinity_eV": 1.18}, "film": {"formula": "Ta3N5", "space_group": "Cmcm", "lattice_lengths_A": [3.874, 10.24, 10.272], "face": "(001)", "cells_in_the_ending": 1, "outer_planes_before_relaxing": "TaN, N at 0.6 Å, TaN at 2.0 Å", "on_the_relaxed_bare_face": "each element's outermost atom lies at a depth of 0.0 Å for N and 0.2 Å for Ta", "note": "The lattice lengths are the unstrained crystal's, and the bare levels the strained film's.", "hse06_gap_eV": 2.24, "r2scan_rvv10_gap_without_spin_orbit_coupling_eV": 1.58, "spin_orbit_coupling_included": true, "bare_ionisation_energy_eV": 5.34, "bare_electron_affinity_eV": 3.1}, "fit": "4 cells of Ta₃N₅(001) on 3 of Si₂N₂O(110), with [1-10] along [1-10], in 75.9 Å² and 280 atoms; the film is strained by +0.4% and −4.7% in the plane and +1.8% along its normal", "values": {"valence_offset_eV": 1.13, "conduction_offset_eV": -3.28, "work_of_separation_J_per_m2": 2.61, "shortest_distance_across_A": 1.7, "interface_dipole_eV": -1.36, "alignment": "straddling (type I), with the lower conduction edge in Ta₃N₅ and the higher valence edge in Ta₃N₅"}, "standard_errors": {}, "definitions": {"valence_offset_eV": "The film's valence edge less the substrate's.", "conduction_offset_eV": "The film's conduction edge less the substrate's.", "work_of_separation_J_per_m2": "The energy to part the interface into two relaxed slabs, with the film still strained.", "shortest_distance_across_A": "The shortest distance between an atom of the substrate and one of the film.", "interface_dipole_eV": "How far joining raises the film's levels against the substrate's, from where a common vacuum level puts them."}, "search": ["the learned potential PET-MAD, with D3's dispersion, relaxed 32 placings, and has a work of separation of 2.67 J/m² for this one", "Si₂N₂O ends, before relaxing and in one cell of its face, in SiN, O at 0.6 Å, N at 1.2 Å, Si₂ at 1.6 Å", "Ta₃N₅ ends, before relaxing and in one cell of its face, in TaN, N at 0.6 Å, TaN at 2.0 Å"], "other_endings": [], "bonding": "shortest distance across 1.70 Å (N–Si, the film's atom first); contacts within 1.17 times their covalent radii and 0.7 Å of both atoms' shortest: N–Si 4.0 per nm² at 1.70–1.75 Å, Ta–N 5.3 per nm² at 2.03–2.71 Å, Ta–O 2.6 per nm² at 2.32–2.50 Å", "structure": {"cell_A": [[0.0, 5.217, 0.0], [-14.547, 0.0, 0.0], [0.0, 0.0, 57.6]], "symbols": "N Si O N Si Si N O Si N N Si O N Si Si N O Si N N Si O N Si Si N O Si N N Si O N Si Si N O Si N N Si O N Si Si N O Si N N Si O N Si Si N O Si N N Si O N Si Si N O Si N N Si O N Si Si N O Si N N Si O N Si Si N O Si N N Si O N Si Si N O Si N N Si O N Si Si N O Si N N Si O N Si Si N O Si N Ta N N Ta N N N Ta Ta N N Ta N N N Ta Ta N N Ta N N N Ta Ta N N Ta N N N Ta Ta N N Ta N N N Ta Ta N N Ta N N N Ta Ta N N Ta N N N Ta Ta N N Ta N N N Ta Ta N N Ta N N N Ta Ta N N Ta N N N Ta Ta N N Ta N N N Ta Ta N N Ta N N N Ta Ta N N Ta N N N Ta Ta N N Ta N N N Ta Ta N N Ta N N N Ta Ta N N Ta N N N Ta Ta N N Ta N N N Ta Ta N N Ta N N N Ta Ta N N Ta N N N Ta Ta N N Ta N N N Ta", "substrate_atoms": 120, "positions_from_the_learned_potential_A": [[-8.97, 2.26, 7.07], [-7.47, 2.62, 7.48], [-6.88, 4.1, 7.59], [-6.52, 1.46, 8.23], [-4.82, 1.68, 8.47], [-7.27, 0.01, 8.75], [-8.95, 0.19, 9.03], [-9.48, 2.77, 9.7], [-4.85, 4.31, 10.15], [-6.53, 4.71, 10.21], [-8.95, 4.51, 11.69], [-7.28, 4.88, 11.75], [-7.02, 1.17, 12.28], [-6.52, 3.77, 12.85], [-4.85, 4.01, 13.16], [-7.27, 2.33, 13.4], [-8.95, 2.56, 13.72], [-9.44, 5.16, 14.28], [-4.85, 1.45, 14.81], [-6.52, 1.84, 14.88], [-8.95, 1.61, 16.35], [-7.27, 1.99, 16.42], [-7.02, 3.5, 16.95], [-6.52, 0.89, 17.51], [-4.85, 1.12, 17.83], [-7.27, 4.66, 18.07], [-8.95, 4.89, 18.38], [-9.44, 2.27, 18.94], [-4.85, 3.78, 19.46], [-6.52, 4.12, 19.5], [-8.95, 4.01, 20.99], [-7.27, 4.4, 21.02], [-6.97, 0.75, 21.29], [-6.51, 3.34, 22.16], [-4.82, 3.48, 22.44], [-7.26, 1.81, 22.5], [-8.93, 1.94, 22.76], [-9.32, 4.51, 23.59], [-4.93, 0.9, 23.97], [-6.59, 1.1, 23.87], [-4.12, 2.26, 7.07], [-2.62, 2.62, 7.48], [-2.03, 4.1, 7.59], [-1.67, 1.46, 8.23], [-14.52, 1.68, 8.47], [-2.42, 0.01, 8.75], [-4.1, 0.19, 9.03], [-4.63, 2.77, 9.7], [-0.0, 4.31, 10.15], [-1.68, 4.71, 10.21], [-4.1, 4.51, 11.69], [-2.43, 4.88, 11.75], [-2.17, 1.17, 12.28], [-1.68, 3.77, 12.85], [-0.0, 4.01, 13.16], [-2.43, 2.33, 13.4], [-4.1, 2.56, 13.72], [-4.59, 5.16, 14.28], [-0.0, 1.45, 14.81], [-1.68, 1.84, 14.88], [-4.1, 1.61, 16.35], [-2.43, 1.99, 16.42], [-2.17, 3.5, 16.95], [-1.68, 0.89, 17.51], [-0.0, 1.12, 17.83], [-2.43, 4.66, 18.07], [-4.1, 4.89, 18.38], [-4.59, 2.27, 18.94], [-0.0, 3.78, 19.5], [-1.67, 4.14, 19.54], [-4.08, 3.97, 20.99], [-2.41, 4.35, 21.08], [-2.19, 0.7, 21.45], [-1.69, 3.27, 22.27], [-0.01, 3.49, 22.59], [-2.45, 1.73, 22.71], [-4.14, 2.0, 22.94], [-4.35, 4.6, 23.57], [-0.24, 0.93, 24.35], [-1.91, 0.97, 24.1], [-13.82, 2.26, 7.07], [-12.32, 2.62, 7.48], [-11.73, 4.1, 7.59], [-11.37, 1.46, 8.23], [-9.67, 1.68, 8.47], [-12.12, 0.01, 8.75], [-13.8, 0.19, 9.03], [-14.33, 2.77, 9.7], [-9.7, 4.31, 10.15], [-11.38, 4.71, 10.21], [-13.8, 4.51, 11.69], [-12.13, 4.88, 11.75], [-11.87, 1.17, 12.28], [-11.37, 3.77, 12.85], [-9.7, 4.01, 13.16], [-12.12, 2.33, 13.4], [-13.8, 2.56, 13.72], [-14.29, 5.16, 14.28], [-9.7, 1.45, 14.81], [-11.37, 1.84, 14.88], [-13.8, 1.61, 16.35], [-12.12, 1.99, 16.42], [-11.87, 3.5, 16.95], [-11.37, 0.89, 17.51], [-9.7, 1.12, 17.83], [-12.12, 4.66, 18.07], [-13.8, 4.89, 18.38], [-14.29, 2.27, 18.94], [-9.71, 3.79, 19.47], [-11.39, 4.19, 19.57], [-13.83, 3.92, 21.08], [-12.16, 4.36, 21.12], [-12.07, 0.68, 21.65], [-11.4, 3.26, 22.2], [-9.69, 3.43, 22.43], [-12.13, 1.8, 22.84], [-13.83, 2.09, 23.34], [-14.16, 4.62, 23.83], [-9.54, 0.86, 23.96], [-11.16, 1.32, 24.12], [-13.96, 3.53, 50.27], [-1.06, 4.66, 50.53], [-0.03, 1.9, 49.78], [-0.65, 0.52, 48.63], [-13.63, 4.41, 48.54], [-0.14, 1.79, 47.12], [-1.08, 4.61, 46.7], [-13.99, 3.46, 46.51], [-0.49, 0.98, 45.27], [-13.39, 5.05, 45.13], [-14.35, 2.66, 44.66], [-13.78, 4.02, 43.29], [-0.82, 0.08, 43.29], [-14.34, 2.66, 41.92], [-13.39, 5.05, 41.45], [-0.49, 0.98, 41.3], [-13.99, 3.46, 40.05], [-1.09, 4.6, 39.9], [-0.13, 1.77, 39.43], [-0.71, 0.42, 38.06], [-13.66, 4.35, 38.06], [-0.14, 1.77, 36.69], [-1.09, 4.6, 36.23], [-13.99, 3.45, 36.08], [-0.49, 0.98, 34.82], [-13.39, 5.05, 34.68], [-14.35, 2.66, 34.2], [-13.78, 4.02, 32.84], [-0.82, 0.08, 32.84], [-14.34, 2.66, 31.47], [-13.39, 5.05, 31.0], [-0.49, 0.98, 30.85], [-13.99, 3.43, 29.6], [-1.11, 4.59, 29.39], [-0.13, 1.74, 28.96], [-0.71, 0.35, 27.56], [-13.71, 4.16, 27.61], [-14.42, 1.5, 25.95], [-1.12, 4.32, 25.96], [-13.94, 3.38, 25.77], [-10.32, 2.22, 50.27], [-11.97, 3.36, 50.53], [-10.94, 0.59, 49.78], [-11.56, 4.43, 48.63], [-9.99, 3.11, 48.54], [-11.05, 0.48, 47.12], [-11.99, 3.31, 46.7], [-10.35, 2.16, 46.51], [-11.4, 4.9, 45.27], [-9.76, 3.75, 45.13], [-10.71, 1.36, 44.66], [-10.14, 2.71, 43.29], [-11.73, 4.0, 43.29], [-10.71, 1.36, 41.92], [-9.75, 3.75, 41.45], [-11.4, 4.9, 41.3], [-10.35, 2.15, 40.05], [-12.0, 3.3, 39.9], [-11.04, 0.47, 39.43], [-11.62, 4.34, 38.06], [-10.02, 3.05, 38.06], [-11.05, 0.47, 36.69], [-12.0, 3.29, 36.23], [-10.35, 2.15, 36.08], [-11.4, 4.9, 34.82], [-9.76, 3.75, 34.68], [-10.71, 1.36, 34.2], [-10.14, 2.71, 32.84], [-11.73, 4.0, 32.84], [-10.71, 1.36, 31.47], [-9.75, 3.75, 31.0], [-11.4, 4.9, 30.85], [-10.32, 2.15, 29.6], [-12.01, 3.29, 29.44], [-10.77, 0.37, 29.09], [-11.66, 4.44, 27.65], [-9.96, 3.19, 27.59], [-11.85, 0.99, 26.95], [-11.99, 3.65, 25.73], [-10.81, 2.1, 25.99], [-6.69, 0.92, 50.27], [-8.33, 2.06, 50.53], [-7.3, 4.51, 49.78], [-7.93, 3.13, 48.63], [-6.36, 1.8, 48.54], [-7.42, 4.4, 47.12], [-8.35, 2.01, 46.7], [-6.71, 0.85, 46.51], [-7.76, 3.59, 45.27], [-6.12, 2.44, 45.13], [-7.07, 0.05, 44.66], [-6.5, 1.41, 43.29], [-8.09, 2.69, 43.29], [-7.07, 0.05, 41.92], [-6.12, 2.44, 41.45], [-7.76, 3.59, 41.3], [-6.72, 0.85, 40.05], [-8.36, 1.99, 39.9], [-7.4, 4.38, 39.43], [-7.98, 3.03, 38.06], [-6.38, 1.74, 38.06], [-7.41, 4.38, 36.69], [-8.36, 1.99, 36.23], [-6.71, 0.85, 36.08], [-7.76, 3.59, 34.82], [-6.12, 2.44, 34.68], [-7.07, 0.05, 34.2], [-6.5, 1.41, 32.84], [-8.09, 2.69, 32.84], [-7.07, 0.05, 31.47], [-6.12, 2.44, 31.0], [-7.76, 3.59, 30.85], [-6.68, 0.9, 29.6], [-8.33, 2.02, 29.48], [-7.41, 4.42, 28.98], [-7.95, 3.18, 27.63], [-6.49, 1.69, 27.54], [-7.27, 4.11, 26.12], [-8.9, 1.28, 25.54], [-7.02, 0.7, 25.82], [-3.05, 4.83, 50.27], [-4.7, 0.75, 50.53], [-3.66, 3.2, 49.78], [-4.29, 1.82, 48.63], [-2.72, 0.5, 48.54], [-3.78, 3.09, 47.12], [-4.72, 0.7, 46.7], [-3.08, 4.77, 46.51], [-4.13, 2.29, 45.27], [-2.48, 1.14, 45.13], [-3.44, 3.97, 44.66], [-2.87, 0.1, 43.29], [-4.46, 1.39, 43.29], [-3.43, 3.97, 41.92], [-2.48, 1.14, 41.45], [-4.12, 2.29, 41.3], [-3.08, 4.76, 40.05], [-4.72, 0.69, 39.9], [-3.77, 3.08, 39.43], [-4.34, 1.73, 38.06], [-2.75, 0.44, 38.06], [-3.77, 3.08, 36.69], [-4.72, 0.68, 36.23], [-3.08, 4.76, 36.08], [-4.13, 2.29, 34.82], [-2.48, 1.14, 34.68], [-3.44, 3.97, 34.2], [-2.87, 0.1, 32.84], [-4.46, 1.39, 32.84], [-3.43, 3.97, 31.47], [-2.48, 1.14, 31.0], [-4.12, 2.29, 30.85], [-3.12, 4.77, 29.6], [-4.72, 0.72, 29.4], [-3.85, 3.12, 28.99], [-4.36, 1.87, 27.42], [-2.73, 0.59, 27.47], [-3.8, 3.28, 26.29], [-4.75, 0.81, 25.65], [-3.0, 4.83, 25.7]], "relaxed_positions_A": [[-8.97, 2.26, 7.07], [-7.47, 2.62, 7.48], [-6.88, 4.1, 7.59], [-6.52, 1.46, 8.23], [-4.82, 1.68, 8.47], [-7.27, 0.01, 8.75], [-8.95, 0.19, 9.03], [-9.48, 2.77, 9.7], [-4.85, 4.31, 10.15], [-6.53, 4.71, 10.21], [-8.95, 4.51, 11.69], [-7.28, 4.88, 11.75], [-7.02, 1.17, 12.28], [-6.52, 3.77, 12.85], [-4.85, 4.01, 13.16], [-7.27, 2.33, 13.4], [-8.95, 2.56, 13.72], [-9.44, 5.16, 14.28], [-4.85, 1.45, 14.81], [-6.52, 1.84, 14.88], [-8.95, 1.61, 16.35], [-7.27, 1.99, 16.42], [-7.02, 3.5, 16.95], [-6.52, 0.89, 17.51], [-4.85, 1.12, 17.83], [-7.27, 4.66, 18.07], [-8.95, 4.89, 18.38], [-9.44, 2.27, 18.94], [-4.85, 3.78, 19.46], [-6.52, 4.12, 19.51], [-8.95, 4.01, 20.99], [-7.27, 4.4, 21.02], [-6.97, 0.76, 21.3], [-6.52, 3.34, 22.18], [-4.83, 3.49, 22.45], [-7.26, 1.81, 22.52], [-8.93, 1.93, 22.77], [-9.31, 4.51, 23.6], [-4.92, 0.91, 23.98], [-6.58, 1.1, 23.89], [-4.12, 2.26, 7.07], [-2.62, 2.62, 7.48], [-2.03, 4.1, 7.59], [-1.67, 1.46, 8.23], [-14.52, 1.68, 8.47], [-2.42, 0.01, 8.75], [-4.1, 0.19, 9.03], [-4.63, 2.77, 9.7], [-0.0, 4.31, 10.15], [-1.68, 4.71, 10.21], [-4.1, 4.51, 11.69], [-2.43, 4.88, 11.75], [-2.17, 1.17, 12.28], [-1.68, 3.77, 12.85], [-0.0, 4.01, 13.16], [-2.43, 2.33, 13.4], [-4.1, 2.56, 13.72], [-4.59, 5.16, 14.28], [-0.0, 1.45, 14.81], [-1.68, 1.84, 14.88], [-4.1, 1.61, 16.35], [-2.43, 1.99, 16.42], [-2.17, 3.5, 16.95], [-1.68, 0.89, 17.51], [-0.0, 1.12, 17.83], [-2.43, 4.66, 18.07], [-4.1, 4.89, 18.38], [-4.59, 2.27, 18.94], [-0.0, 3.78, 19.5], [-1.67, 4.15, 19.54], [-4.08, 3.97, 20.99], [-2.41, 4.37, 21.08], [-2.21, 0.73, 21.44], [-1.69, 3.3, 22.28], [-0.01, 3.51, 22.6], [-2.45, 1.75, 22.71], [-4.14, 2.02, 22.97], [-4.35, 4.61, 23.58], [-0.25, 0.94, 24.35], [-1.9, 0.99, 24.09], [-13.82, 2.26, 7.07], [-12.32, 2.62, 7.48], [-11.73, 4.1, 7.59], [-11.37, 1.46, 8.23], [-9.67, 1.68, 8.47], [-12.12, 0.01, 8.75], [-13.8, 0.19, 9.03], [-14.33, 2.77, 9.7], [-9.7, 4.31, 10.15], [-11.38, 4.71, 10.21], [-13.8, 4.51, 11.69], [-12.13, 4.88, 11.75], [-11.87, 1.17, 12.28], [-11.37, 3.77, 12.85], [-9.7, 4.01, 13.16], [-12.12, 2.33, 13.4], [-13.8, 2.56, 13.72], [-14.29, 5.16, 14.28], [-9.7, 1.45, 14.81], [-11.37, 1.84, 14.88], [-13.8, 1.61, 16.35], [-12.12, 1.99, 16.42], [-11.87, 3.5, 16.95], [-11.37, 0.89, 17.51], [-9.7, 1.12, 17.83], [-12.12, 4.66, 18.07], [-13.8, 4.89, 18.38], [-14.29, 2.27, 18.94], [-9.71, 3.79, 19.47], [-11.39, 4.2, 19.57], [-13.83, 3.93, 21.08], [-12.16, 4.38, 21.12], [-12.09, 0.7, 21.65], [-11.4, 3.27, 22.21], [-9.69, 3.43, 22.44], [-12.13, 1.81, 22.85], [-13.82, 2.13, 23.37], [-14.15, 4.64, 23.84], [-9.55, 0.85, 23.96], [-11.17, 1.31, 24.13], [-13.97, 3.51, 50.27], [-1.07, 4.64, 50.53], [-0.03, 1.88, 49.78], [-0.66, 0.5, 48.62], [-13.64, 4.39, 48.53], [-0.15, 1.77, 47.12], [-1.09, 4.59, 46.7], [-13.99, 3.44, 46.51], [-0.5, 0.96, 45.27], [-13.4, 5.03, 45.13], [-14.35, 2.64, 44.65], [-13.78, 4.0, 43.29], [-0.83, 0.06, 43.29], [-14.35, 2.64, 41.92], [-13.4, 5.03, 41.45], [-0.5, 0.96, 41.3], [-14.0, 3.44, 40.04], [-1.09, 4.58, 39.9], [-0.14, 1.75, 39.43], [-0.71, 0.41, 38.06], [-13.66, 4.33, 38.06], [-0.14, 1.76, 36.69], [-1.09, 4.58, 36.22], [-13.99, 3.43, 36.08], [-0.5, 0.96, 34.82], [-13.4, 5.03, 34.68], [-14.35, 2.64, 34.2], [-13.78, 4.0, 32.83], [-0.83, 0.06, 32.84], [-14.35, 2.64, 31.47], [-13.4, 5.03, 31.0], [-0.5, 0.96, 30.85], [-14.0, 3.41, 29.6], [-1.12, 4.57, 29.39], [-0.16, 1.74, 28.94], [-0.71, 0.35, 27.58], [-13.71, 4.18, 27.61], [-14.45, 1.52, 25.96], [-1.12, 4.31, 25.94], [-13.94, 3.38, 25.77], [-10.33, 2.2, 50.27], [-11.98, 3.34, 50.53], [-10.94, 0.57, 49.78], [-11.57, 4.41, 48.62], [-10.0, 3.09, 48.53], [-11.06, 0.47, 47.12], [-12.0, 3.29, 46.7], [-10.36, 2.14, 46.51], [-11.41, 4.88, 45.27], [-9.76, 3.73, 45.13], [-10.72, 1.34, 44.65], [-10.15, 2.69, 43.29], [-11.74, 3.98, 43.29], [-10.71, 1.34, 41.92], [-9.76, 3.73, 41.45], [-11.4, 4.88, 41.3], [-10.36, 2.13, 40.04], [-12.0, 3.28, 39.9], [-11.05, 0.45, 39.43], [-11.62, 4.32, 38.06], [-10.03, 3.03, 38.06], [-11.05, 0.45, 36.69], [-12.0, 3.27, 36.22], [-10.36, 2.13, 36.08], [-11.41, 4.88, 34.82], [-9.76, 3.73, 34.68], [-10.72, 1.34, 34.2], [-10.15, 2.69, 32.83], [-11.74, 3.98, 32.84], [-10.71, 1.34, 31.47], [-9.76, 3.73, 31.0], [-11.4, 4.88, 30.85], [-10.34, 2.14, 29.6], [-12.02, 3.27, 29.42], [-10.75, 0.34, 29.11], [-11.66, 4.46, 27.64], [-9.95, 3.19, 27.59], [-11.87, 1.0, 26.95], [-11.97, 3.65, 25.73], [-10.8, 2.1, 26.0], [-6.69, 0.9, 50.27], [-8.34, 2.04, 50.53], [-7.31, 4.49, 49.78], [-7.93, 3.11, 48.62], [-6.36, 1.78, 48.53], [-7.42, 4.38, 47.12], [-8.36, 1.99, 46.7], [-6.72, 0.83, 46.51], [-7.77, 3.57, 45.27], [-6.13, 2.42, 45.13], [-7.08, 0.03, 44.65], [-6.51, 1.39, 43.29], [-8.1, 2.67, 43.29], [-7.08, 0.03, 41.92], [-6.12, 2.42, 41.45], [-7.77, 3.57, 41.3], [-6.72, 0.83, 40.04], [-8.37, 1.97, 39.9], [-7.41, 4.36, 39.43], [-7.99, 3.01, 38.06], [-6.39, 1.72, 38.06], [-7.42, 4.36, 36.69], [-8.37, 1.97, 36.22], [-6.72, 0.83, 36.08], [-7.77, 3.57, 34.82], [-6.13, 2.42, 34.68], [-7.08, 0.03, 34.2], [-6.51, 1.39, 32.83], [-8.1, 2.67, 32.84], [-7.08, 0.03, 31.47], [-6.12, 2.42, 31.0], [-7.77, 3.57, 30.85], [-6.71, 0.88, 29.61], [-8.35, 1.99, 29.46], [-7.42, 4.4, 29.0], [-7.94, 3.18, 27.63], [-6.5, 1.67, 27.54], [-7.27, 4.08, 26.09], [-8.9, 1.26, 25.54], [-7.03, 0.68, 25.84], [-3.06, 4.81, 50.27], [-4.7, 0.73, 50.53], [-3.67, 3.18, 49.78], [-4.3, 1.8, 48.62], [-2.73, 0.48, 48.53], [-3.79, 3.07, 47.12], [-4.72, 0.68, 46.7], [-3.08, 4.75, 46.51], [-4.13, 2.27, 45.27], [-2.49, 1.12, 45.13], [-3.44, 3.95, 44.65], [-2.87, 0.08, 43.29], [-4.46, 1.37, 43.29], [-3.44, 3.95, 41.92], [-2.49, 1.12, 41.45], [-4.13, 2.27, 41.3], [-3.09, 4.74, 40.04], [-4.73, 0.67, 39.9], [-3.77, 3.06, 39.43], [-4.35, 1.71, 38.06], [-2.76, 0.42, 38.06], [-3.78, 3.06, 36.69], [-4.73, 0.66, 36.22], [-3.08, 4.74, 36.08], [-4.13, 2.27, 34.82], [-2.49, 1.12, 34.68], [-3.44, 3.95, 34.2], [-2.87, 0.08, 32.83], [-4.46, 1.37, 32.84], [-3.44, 3.95, 31.47], [-2.49, 1.12, 31.0], [-4.13, 2.27, 30.85], [-3.14, 4.75, 29.6], [-4.73, 0.69, 29.39], [-3.85, 3.09, 28.99], [-4.36, 1.83, 27.43], [-2.75, 0.53, 27.49], [-3.79, 3.24, 26.3], [-4.74, 0.79, 25.67], [-3.01, 4.78, 25.68]], "largest_force_eV_per_A": 0.021}, "notes_on_the_results": {"warnings": ["The joined cell has rearranged, moving an atom of N in Ta₃N₅ by 1.2 Å, and another search could end elsewhere."]}, "run_times": ["structure search with the learned potential PET-MAD and D3 (280 atoms): 975 s on 16 vCPUs (AMD EPYC).", "r²SCAN+rVV10 potentials and edges of a bulk crystal in our DFT code, 2 runs (10 to 16 atoms): 6 to 12 s each on 16 vCPUs (AMD EPYC).", "HSE06 band edges of a bulk crystal in our DFT code, 2 runs (10 to 16 atoms): 7 to 13 s each on 16 vCPUs (AMD EPYC).", "r²SCAN+rVV10 relaxation of a slab in our DFT code, 3 runs (120 to 280 atoms): 107 to 821 s each on 16 vCPUs (AMD EPYC).", "r²SCAN+rVV10 single point of a slab in our DFT code, 3 runs (120 to 280 atoms): 34 to 261 s each on 16 vCPUs (AMD EPYC, Intel Xeon)."]}